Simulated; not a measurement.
{"property": "how strain changes a point defect's energies", "host": "silicon", "formula": "Si", "defect": "Au on a site of Si paired with N on a site of Si", "symbol": "Au_Si–N_Si", "method": "Plane-wave PAW DFT, in a supercell of 256 sites with one k-point away from Γ, Gaussian smearing of 0.01 eV and no symmetry, at 0 K and without vibrations, dispersion or spin–orbit coupling. Each charge starts from its own lowest site, structure and spin, which a search of many sites, rebonded shapes and random moves had found in r²SCAN and HSE06, without strain and with an older build. Other low shapes or spins were tried again here, and any that came lower was taken. HSE06 relaxed the atoms to 0.005 eV/Å without strain, and to 0.01 at each strain of the series. DD-r²SCAN and r²SCAN each moved the atoms again, without strain. Each method has its own lattice and elastic constants, and its cutoff's middle is 510 eV in HSE06, 570 eV in DD-r²SCAN and 570 eV in r²SCAN. DD-r²SCAN is a dielectric-dependent global hybrid on r²SCAN, whose 8.5% of exact exchange is the inverse of r²SCAN's optical permittivity. G₀W₀ gives only the slope of the host's gap, on r²SCAN's orbitals and lattice and among 6×6×6 k-points, and warned that its gap or screening isn't converged. Each relaxed cell was searched for lower electronic states, with an open shell's net spin held. A strained one starts from the unstrained structure and magnetic order, so another form may come lower under strain. Dipoles come from the stress less the perfect supercell's, averaged over the defect's own symmetry. Charged formation energies have Kumagai and Oba's correction, with r²SCAN's static permittivity and its slope in the strain. Their dipoles take the band edge's own slope, in place of the program's estimated offset.", "known_error": "Against measurements, and as a share of their mean size, HSE06 missed the volumes of 12 dopants in Si, Ge, GaAs and diamond by 20% on average, the pressure shifts of 16 levels in Si, Ge, GaAs and InP by 19%, and the traceless dipoles of 6 defects in Si and diamond by 26%, with every clear sign right. Most of those levels' shifts are largely the band's own. No other host was checked, and so no oxide or nitride.", "definitions": "Strain and stress are positive in tension. The conventional cell's a lies along x and its b in the plane of x and y, and tensors are listed as xx, yy, zz, yz, xz and xy. The elastic dipole is minus the formation energy's slope in the strain, with the atoms' chemical potentials fixed. The relaxation volume is that energy's slope in the pressure, where 1 Å³ is 6.24 meV/GPa. It's the crystal's change of volume at a fixed number of sites. An atom's listed neighbours are only its nearest, and may leave out bonds that are over about a tenth longer. A charged defect's values depend on where its electrons go, and have the Fermi level tied to the valence band's top unless they name the conduction band. Where a strain splits either edge, dipoles and slopes take its mean, while the series takes the highest valence state and the lowest conduction one. Under biaxial strain the crystal is a film on the named plane with a free face, and under uniaxial stress a bar along the named direction with free sides, both by linear elasticity. Slopes are for the printed orientation under each equivalent plane or direction. The series takes at each sign the one that lowers the energy most, as if the defect could turn. Each charge is oriented and turned by itself, so the difference of two charges' printed slopes needn't be a level's.", "notes": ["At the charge 0: Another spin lay close in the search, so the spin is uncertain."], "host_crystal": {"space_group": "Fd-3m", "a_b_c_Å": {"HSE06": [5.439, 5.439, 5.439], "DD-r²SCAN": [5.438, 5.438, 5.438], "r²SCAN": [5.444, 5.444, 5.444]}, "volume_per_atom_Å3": {"HSE06": 20.11, "DD-r²SCAN": 20.1, "r²SCAN": 20.17}, "bulk_modulus_GPa": {"HSE06": 98, "DD-r²SCAN": 99, "r²SCAN": 97}, "elastic_constants_in_HSE06_GPa": {"C11": 169, "C12": 63, "C44": 81}, "band_gap_eV": {"HSE06": 1.14, "DD-r²SCAN": 1.13, "r²SCAN": 0.77}, "gap_under_pressure_meV_per_GPa": {"HSE06": -17.8, "DD-r²SCAN": -17.0, "r²SCAN": -17.7, "G₀W₀": -15.4}, "dipole_to_add_per_unit_charge_for_the_conduction_band_in_HSE06_eV": [-1.7, -1.7, -1.7, 0.0, 0.0, 0.0]}, "states": [{"charge": 1, "net_spin_μB": 1, "structure_in_HSE06": {"point_group_within_0.04_Å": "1", "in_words": "One N has 3 Si at 1.85 Å, and lies 0.50 Å from a site of Si, which in the perfect crystal has 4 neighbours at a mean 2.35 Å. One Au has 3 Si at 2.43 to 2.44 Å and 1 N at 2.86 Å, and lies on a site of Si, which in the perfect crystal has 4 neighbours at a mean 2.35 Å. The host's other largest moves are Si by 0.40 Å, Si by 0.40 Å and Si by 0.39 Å. The largest moments, in μB, are 0.20 on Au, 0.17 on Si and 0.14 on Si.", "nearest_atoms_Å": ["N -0.81 -0.84 0.82", "Au 0.81 0.84 -0.82", "Si -1.74 0.46 1.75", "Si -1.74 -1.77 -0.49", "Si 0.51 -1.76 1.74", "Si -0.55 2.18 -2.31", "Si 2.33 2.16 0.54", "Si 2.27 -0.52 -2.23"]}, "Bader_charges_and_volumes_in_HSE06": "N -2.25 e and 17.6 Å³; Au -0.81 e and 29.2 Å³", "elastic_dipole_eV": {"HSE06": [-9.2, -14.1, -10.6, -8.2, -3.8, 7.0], "DD-r²SCAN": [-9.8, -14.1, -9.8, -7.7, -3.7, 7.7], "r²SCAN": [-9.4, -13.6, -9.4, -7.5, -3.6, 7.5]}, "relaxation_volume_Å3": {"HSE06": -18.5, "DD-r²SCAN": -18.2, "r²SCAN": -17.9}, "relaxation_volume_with_the_Fermi_level_at_the_conduction_band_Å3": {"HSE06": -21.3, "DD-r²SCAN": -20.9, "r²SCAN": -20.8}, "slopes_of_the_formation_energy": {"meV_per_%_of_biaxial_strain": {"(0 0 1)": {"HSE06": 155, "DD-r²SCAN": 167, "r²SCAN": 161}, "(0 1 0)": {"HSE06": 93, "DD-r²SCAN": 92, "r²SCAN": 89}, "(1 0 0)": {"HSE06": 178, "DD-r²SCAN": 167, "r²SCAN": 161}}, "meV_per_%_of_strain_under_uniaxial_stress": {"[1 1 0]": {"HSE06": -3, "DD-r²SCAN": -4, "r²SCAN": -4}, "[1 -1 0]": {"HSE06": 147, "DD-r²SCAN": 160, "r²SCAN": 156}, "[1 0 -1]": {"HSE06": 3, "DD-r²SCAN": 4, "r²SCAN": 3}, "[0 1 1]": {"HSE06": 171, "DD-r²SCAN": 160, "r²SCAN": 156}, "[1 0 1]": {"HSE06": 84, "DD-r²SCAN": 82, "r²SCAN": 80}, "[0 1 -1]": {"HSE06": -4, "DD-r²SCAN": -4, "r²SCAN": -4}}}}, {"charge": 0, "net_spin_μB": 2, "structure_in_HSE06": {"point_group_within_0.04_Å": "3m", "in_words": "One N has 3 Si at 1.85 Å, and lies 0.52 Å from a site of Si, which in the perfect crystal has 4 neighbours at a mean 2.35 Å. One Au has 3 Si at 2.41 Å, and lies on a site of Si, which in the perfect crystal has 4 neighbours at a mean 2.35 Å. The host's other largest moves are Si by 0.40 Å, Si by 0.40 Å and Si by 0.40 Å. The largest moments, in μB, are 0.42 on Au, 0.22 on Si, 0.22 on Si and 0.22 on Si.", "nearest_atoms_Å": ["Au -0.84 0.84 0.84", "N 0.84 -0.84 -0.84", "Si -0.49 -1.75 -1.75", "Si 1.75 0.49 -1.75", "Si 1.75 -1.75 0.49", "Si 0.56 2.23 2.23", "Si -2.23 2.23 -0.56", "Si -2.23 -0.56 2.23"]}, "Bader_charges_and_volumes_in_HSE06": "N -2.26 e and 17.7 Å³; Au -0.89 e and 29.6 Å³", "elastic_dipole_eV": {"HSE06": [-11.0, -11.0, -11.0, 4.7, -4.7, -4.7], "DD-r²SCAN": [-11.0, -11.0, -11.0, 4.7, -4.7, -4.7], "r²SCAN": [-10.7, -10.7, -10.7, 4.6, -4.6, -4.6]}, "relaxation_volume_Å3": {"HSE06": -18.0, "DD-r²SCAN": -17.8, "r²SCAN": -17.8}, "slopes_of_the_formation_energy": {"meV_per_%_of_biaxial_strain": {"(0 0 1), (0 1 0), (1 0 0)": {"HSE06": 138, "DD-r²SCAN": 139, "r²SCAN": 136}}, "meV_per_%_of_strain_under_uniaxial_stress": {"[1 1 0], [1 0 1], [0 1 -1]": {"HSE06": 115, "DD-r²SCAN": 115, "r²SCAN": 113}, "[1 -1 0], [1 0 -1], [0 1 1]": {"HSE06": 15, "DD-r²SCAN": 15, "r²SCAN": 15}}}}, {"charge": -1, "net_spin_μB": 1, "structure_in_HSE06": {"point_group_within_0.04_Å": "m", "in_words": "One N has 3 Si at 1.84 Å, and lies 0.55 Å from a site of Si, which in the perfect crystal has 4 neighbours at a mean 2.35 Å. One Au has 3 Si at 2.36 to 2.39 Å, and lies 0.18 Å from a site of Si, which in the perfect crystal has 4 neighbours at a mean 2.35 Å. The host's other largest moves are Si by 0.40 Å, Si by 0.40 Å and Si by 0.40 Å. The largest moments, in μB, are 0.22 on Au and 0.20 on Si.", "nearest_atoms_Å": ["N -0.86 0.86 -0.92", "Au 0.86 -0.86 0.92", "Si -1.74 1.74 0.43", "Si -1.74 -0.50 -1.79", "Si 0.50 1.74 -1.79", "Si -0.61 -2.29 2.08", "Si 2.29 0.61 2.08", "Si 2.18 -2.18 -0.57"]}, "elastic_dipole_eV": {"HSE06": [-9.5, -9.5, -13.9, -4.6, 4.6, -0.3], "DD-r²SCAN": [-9.5, -9.5, -13.9, -4.5, 4.5, -0.2], "r²SCAN": [-9.3, -9.3, -13.7, -4.4, 4.4, -0.2]}, "relaxation_volume_Å3": {"HSE06": -17.9, "DD-r²SCAN": -17.8, "r²SCAN": -17.9}, "relaxation_volume_with_the_Fermi_level_at_the_conduction_band_Å3": {"HSE06": -15.1, "DD-r²SCAN": -15.1, "r²SCAN": -15.0}, "slopes_of_the_formation_energy": {"meV_per_%_of_biaxial_strain": {"(0 0 1)": {"HSE06": 87, "DD-r²SCAN": 88, "r²SCAN": 87}, "(0 1 0), (1 0 0)": {"HSE06": 163, "DD-r²SCAN": 165, "r²SCAN": 162}}, "meV_per_%_of_strain_under_uniaxial_stress": {"[1 1 0]": {"HSE06": 44, "DD-r²SCAN": 44, "r²SCAN": 43}, "[1 -1 0]": {"HSE06": 38, "DD-r²SCAN": 39, "r²SCAN": 38}, "[1 0 -1], [0 1 1]": {"HSE06": 125, "DD-r²SCAN": 125, "r²SCAN": 123}, "[1 0 1], [0 1 -1]": {"HSE06": 28, "DD-r²SCAN": 29, "r²SCAN": 29}}}}], "levels": [{"transition": "(+1/0)", "above_the_valence_band_eV": {"HSE06": 0.2, "DD-r²SCAN": 0.17, "r²SCAN": 0.04}, "growth_of_its_distance_from_the_valence_band_meV_per_GPa": {"HSE06": 3, "DD-r²SCAN": 2, "r²SCAN": 1}, "growth_of_its_distance_from_the_conduction_band_meV_per_GPa": {"HSE06": -21, "DD-r²SCAN": -19, "r²SCAN": -19}}, {"transition": "(0/-1)", "above_the_valence_band_eV": {"HSE06": 0.74, "DD-r²SCAN": 0.73, "r²SCAN": 0.54}, "growth_of_its_distance_from_the_valence_band_meV_per_GPa": {"HSE06": 0, "DD-r²SCAN": 0, "r²SCAN": 0}, "growth_of_its_distance_from_the_conduction_band_meV_per_GPa": {"HSE06": -18, "DD-r²SCAN": -17, "r²SCAN": -17}}], "agreement_of_the_methods": "Each of the defect's volumes and slopes has 3 methods. Of the 22 that aren't close to zero, they agree on every sign, and their range is a median 3% of the largest size.", "series_in_HSE06": {"hydrostatic_pressure": {"volume_change_%": [-1.5, 0.0, 1.5], "pressure_GPa": [1.52, 0.0, -1.42], "band_gap_eV": [1.109, 1.136, 1.162], "charge_+1": {"change_in_formation_energy_meV": [-179, 0, 159], "the_same_at_the_conduction_band_meV": [-206, 0, 185], "mean_distance_from_N_to_its_3_nearest_Si_Å": [1.855, 1.854, 1.855], "mean_distance_from_Au_to_its_3_nearest_Si_Å": [2.431, 2.433, 2.437]}, "charge_0": {"change_in_formation_energy_meV": [-174, 0, 157], "mean_distance_from_N_to_its_3_nearest_Si_Å": [1.843, 1.846, 1.85], "mean_distance_from_Au_to_its_3_nearest_Si_Å": [2.406, 2.409, 2.413]}, "charge_-1": {"change_in_formation_energy_meV": [-174, 0, 157], "mean_distance_from_N_to_its_3_nearest_Si_Å": [1.831, 1.836, 1.842], "mean_distance_from_Au_to_its_3_nearest_Si_Å": [2.365, 2.368, 2.373]}, "(+1/0)_above_the_valence_band_eV": [0.204, 0.199, 0.197], "(0/-1)_above_the_valence_band_eV": [0.738, 0.737, 0.737]}, "biaxial_strain_on_(0 0 1)_unless_another_is_named": {"strain_%": [-2.0, -1.0, 0.0, 1.0, 2.0], "stress_GPa": [-3.92, -1.9, 0.0, 1.8, 3.49], "volume_change_per_unit_strain": 1.26, "band_gap_eV": [0.89, 1.015, 1.136, 0.965, 0.8], "rise_of_the_valence_top_beyond_its_mean_slope_meV": [97, 46, 0, 86, 169], "what_spin–orbit_coupling_would_add_to_that_rise_meV": [0, 0, 0, -14, -15], "charge_+1": {"plane": ["(1 0 0)", "(1 0 0)", null, "(0 1 0)", "(0 1 0)"], "change_in_formation_energy_meV": [-368, -167, 0, 164, 301], "the_same_at_the_conduction_band_meV": [-614, -288, 0, -8, -35], "mean_distance_from_N_to_its_3_nearest_Si_Å": [1.857, 1.856, 1.854, 1.855, 1.858], "mean_distance_from_Au_to_its_3_nearest_Si_Å": [2.431, 2.432, 2.433, 2.435, 2.439]}, "charge_0": {"change_in_formation_energy_meV": [-332, -152, 0, 126, 229], "mean_distance_from_N_to_its_3_nearest_Si_Å": [1.842, 1.843, 1.846, 1.849, 1.852], "mean_distance_from_Au_to_its_3_nearest_Si_Å": [2.406, 2.406, 2.409, 2.412, 2.416]}, "charge_-1": {"plane": ["(0 1 0)", "(0 1 0)", null, "(0 0 1)", "(0 0 1)"], "change_in_formation_energy_meV": [-524, -242, 0, -8, -30], "mean_distance_from_N_to_its_3_nearest_Si_Å": [1.828, 1.832, 1.836, 1.842, 1.847], "mean_distance_from_Au_to_its_3_nearest_Si_Å": [2.365, 2.366, 2.368, 2.373, 2.378]}, "(+1/0)_above_the_valence_band_eV": [0.235, 0.214, 0.199, 0.162, 0.127], "(0/-1)_above_the_valence_band_eV": [0.545, 0.647, 0.737, 0.604, 0.479]}, "uniaxial_stress_along_[1 1 0]_unless_another_is_named": {"strain_%": [-1.0, 0.0, 1.0], "stress_GPa": [-1.76, 0.0, 1.7], "volume_change_per_unit_strain": 0.59, "band_gap_eV": [1.027, 1.136, 1.048], "rise_of_the_valence_top_beyond_its_mean_slope_meV": [74, 0, 40], "what_spin–orbit_coupling_would_add_to_that_rise_meV": [-13, 0, -5], "charge_+1": {"direction": ["[0 1 1]", null, "[0 1 -1]"], "change_in_formation_energy_meV": [-119, 0, 28], "the_same_at_the_conduction_band_meV": [-228, 0, -60], "mean_distance_from_N_to_its_3_nearest_Si_Å": [1.852, 1.854, 1.851], "mean_distance_from_Au_to_its_3_nearest_Si_Å": [2.429, 2.433, 2.43]}, "charge_0": {"direction": ["[1 1 0]", null, "[1 -1 0]"], "change_in_formation_energy_meV": [-118, 0, 9], "mean_distance_from_N_to_its_3_nearest_Si_Å": [1.842, 1.846, 1.845], "mean_distance_from_Au_to_its_3_nearest_Si_Å": [2.405, 2.409, 2.407]}, "charge_-1": {"direction": ["[1 0 -1]", null, "[1 0 1]"], "change_in_formation_energy_meV": [-223, 0, -18], "mean_distance_from_N_to_its_3_nearest_Si_Å": [1.833, 1.836, 1.837], "mean_distance_from_Au_to_its_3_nearest_Si_Å": [2.365, 2.368, 2.367]}, "(+1/0)_above_the_valence_band_eV": [0.2, 0.199, 0.18], "(0/-1)_above_the_valence_band_eV": [0.632, 0.737, 0.71]}}, "run_times": ["HSE06 relaxation and search for lower states of the perfect supercell, in the DFT code (256 atoms): 48 s on one H200.", "HSE06 relaxation and search for lower states, in the DFT code, 3 runs (256 atoms): 65 to 103 s each on one H100.", "HSE06 relaxations and searches for lower states under strain of the perfect supercell, in the DFT code, 9 runs (256 atoms): 78 to 147 s each on one H200.", "HSE06 relaxations and searches for lower states under strain of the perfect supercell, in the DFT code (256 atoms): 84 s on one H100.", "HSE06 relaxations and searches for lower states under strain, in the DFT code, 3 runs (256 atoms): 414 to 491 s each on one H100.", "r²SCAN relaxation and search for lower states of the perfect supercell, in the DFT code (256 atoms): 229 s on 16 vCPUs (AMD EPYC).", "r²SCAN relaxation, in the DFT code (256 atoms): 259 s on 16 vCPUs (AMD EPYC 9755).", "r²SCAN relaxation, in the DFT code (256 atoms): 275 s on 8 vCPUs (AMD EPYC 9755).", "HSE06 relaxation, in the DFT code, 2 runs (256 atoms): 17 to 30 s each on one H100.", "DD-r²SCAN relaxation and search for lower states of the perfect supercell, in the DFT code (256 atoms): 62 s on one H200.", "DD-r²SCAN relaxation and search for lower states, in the DFT code, 3 runs (256 atoms): 80 to 131 s each on one H100.", "r²SCAN relaxation and search for lower states, in the DFT code, 3 runs (256 atoms): 611 to 1,237 s each on 16 vCPUs (AMD EPYC 9755, Intel Xeon 6975P-C)."]}